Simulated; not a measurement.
{"property": "energy of slip along a plane", "host": "ScN", "host_structure": "rock-salt", "slip": "slip by 1/6[-1 -1 2] on (1 1 1)", "series": ["The slip by 1/6[-1 -1 2] on (1 1 1) in rock-salt crystals", "Slip in rock-salt ScN"], "definition": "It's the generalised stacking-fault energy: the excess over the perfect crystal, for each unit of area, as the crystal above a plane slips on that below. Its highest value is the unstable fault energy, and isn't a dislocation's Peierls barrier. On the straight path the atoms and the cell relax only along the normal. No atom relaxes along the vector, and the plane keeps its smallest cell, so a lower route may exist.", "method": "r²SCAN, with plane waves and PAW, in a leaning periodic cell of 16 atoms with no vacuum, and one slip plane in its 21 Å. The learned potential PET-MAD mapped 77 shifts, up to 0.6 Å to either side of the straight path. It found no route over 4% lower, and r²SCAN's top fell by under 2% when it was shaken and freed sideways. The plane waves faded out smoothly about a cutoff of 510 eV, with Gaussian smearing of 0.05 eV, and energies are taken to zero width. It was relaxed on 9×9×1 (generalised) k-points, and its energy is on 14×14×1 (generalised). The DFT code's search for lower electronic states ran on each final structure, and included magnetic ones. HSE06, PBEsol and LDA repeated the highest points and the end as single points on r²SCAN's structures, at 480, 480 and 480 eV. The structures were scaled by 0.993 for PBEsol and 0.985 for LDA, which brings the pure host to that functional's own volume. HSE06 took the coarser mesh, and its energies add r²SCAN's change from that to the finer one. There is no spin–orbit coupling, and no vibration or temperature. Neighbours are listed out to 2.74 Å, or to 1.22 times the nearest one's distance if that is more.", "known_errors": "The energy of slip hasn't been checked against measurements. Cells half as long again moved six curves' tops by 0.3% on average. A search on a wider grid, with about four times the points, found no lower unbroken path for any of 20 curves drawn at random.", "geometry_r2SCAN": {"vector_in_the_printed_cells_ang": [-1.59, -0.918, 0.0], "its_length_ang": 1.836, "gap_between_the_atomic_planes_ang": 1.298}, "straight_path": {"highest_energy_mJ_per_m2": {"r2SCAN": 2137, "HSE06": 2222, "PBEsol": 2107, "LDA": 2177}, "agreement": "The methods agree on the sign. They span 115, or 5% of their mean size.", "its_share_of_the_vector": 0.95, "steepest_slope_r2SCAN_GPa": 20.45, "curve_r2SCAN": {"share_of_the_vector": [0.1, 0.2, 0.3, 0.4, 0.5, 0.6, 0.7, 0.8, 0.9, 0.95, 1.0], "energy_mJ_per_m2": [119, 404, 763, 1136, 1483, 1770, 1974, 2091, 2133, 2137, 2136], "restoring_stress_GPa": [11.97, 18.21, 20.34, 19.92, 17.53, 13.53, 8.67, 4.12, 0.86, 0.06, 0.0], "expansion_along_the_normal_ang": [0.02, 0.05, 0.09, 0.13, 0.17, 0.2, 0.21, 0.22, 0.22, 0.22, 0.22], "gap_on_the_mesh_eV": [0.52, 0.52, 0.53, 0.5, 0.44, 0.39, 0.39, 0.45, 0.54, 0.58, 0.66], "shortest_distance_across_the_plane_ang": ["Sc–N 2.19", "Sc–N 2.17", "Sc–N 2.16", "Sc–N 2.16", "Sc–N 2.16", "Sc–N 2.18", "Sc–N 2.20", "Sc–N 2.23", "Sc–N 2.27", "Sc–N 2.29", "Sc–N 2.33"]}, "at_the_highest_point_r2SCAN": {"on_the_coarser_mesh_mJ_per_m2": 2136, "nearest_inequivalent_atoms": [{"element": "Sc", "height_ang": -3.35, "neighbours_ang": "6 N at 2.246", "bader_charge_e": 1.88}, {"element": "N", "height_ang": -2.05, "neighbours_ang": "3 Sc at 2.246, 3 Sc at 2.273", "bader_charge_e": -1.88}, {"element": "Sc", "height_ang": -0.71, "neighbours_ang": "3 N at 2.273, 2 N at 2.292, 1 N at 2.400", "bader_charge_e": 1.84}, {"element": "N", "height_ang": 0.71, "neighbours_ang": "3 Sc at 2.281, 2 Sc at 2.292, 1 Sc at 2.400, 1 N at 2.770", "bader_charge_e": -1.84}, {"element": "Sc", "height_ang": 2.07, "neighbours_ang": "3 N at 2.248, 3 N at 2.281", "bader_charge_e": 1.88}, {"element": "N", "height_ang": 3.36, "neighbours_ang": "6 Sc at 2.249", "bader_charge_e": -1.88}], "cell_ang": [[3.18, 0.0, 0.0], [1.59, 2.754, 0.0], [-1.511, 0.964, 20.994]], "atoms_ang": ["N 3.180 1.836 0.703", "Sc 1.590 0.918 1.998", "N 1.590 2.754 3.299", "Sc 3.180 1.836 4.595", "N 1.590 0.918 5.896", "Sc 1.590 2.754 7.192", "N 3.180 1.836 8.486", "Sc 1.590 0.918 9.825", "N 0.080 1.882 11.254", "Sc 1.670 0.964 12.608", "N 1.670 2.800 13.904", "Sc 0.080 1.882 15.203", "N 1.670 0.964 16.503", "Sc 1.670 2.800 17.799", "N 0.080 1.882 19.100", "Sc 1.670 0.964 20.396"]}}, "energy_at_the_straight_path's_end_mJ_per_m2": {"r2SCAN": 2136, "HSE06": 2222, "PBEsol": 2104, "LDA": 2174}, "perfect_crystal_r2SCAN": {"space_group": "Fm-3m (225)", "unstrained_cell_to_which_the_indices_refer": {"a_ang": 4.498, "b_ang": 4.498, "c_ang": 4.498, "alpha": 90.0, "beta": 90.0, "gamma": 90.0}, "bulk_modulus_at_fixed_shape_and_sites_GPa": 213, "unstrained_gap_eV": 0.33, "atoms": [{"element": "N", "neighbours_ang": "6 Sc at 2.249", "bader_charge_e": -1.88}, {"element": "Sc", "neighbours_ang": "6 N at 2.249", "bader_charge_e": 1.88}]}, "run_times": ["r²SCAN relaxation of the perfect crystal, in the DFT code (2 atoms): 12 s on 8 vCPUs (AMD EPYC).", "a search of paths of slip on the learned potential PET-MAD (10 atoms): 29 s on 16 vCPUs (Intel Xeon).", "r²SCAN single points of the perfect crystal, in the DFT code (16 atoms): 391 s on 8 vCPUs (Intel Xeon).", "r²SCAN relaxations and single points along a slip, in the DFT code, 3 runs (16 atoms): 109 to 1,197 s each on 16 vCPUs (AMD EPYC, AMD EPYC 9755).", "HSE06 single points on r²SCAN's structures, in the DFT code (16 atoms): 824 s on 16 vCPUs (AMD EPYC 9755).", "PBEsol search for the perfect crystal's volume, in the DFT code (2 atoms): 7 s on 8 vCPUs (AMD EPYC 9755).", "PBEsol single points on r²SCAN's structures, in the DFT code (16 atoms): 153 s on 16 vCPUs (Intel Xeon 6975P-C).", "LDA search for the perfect crystal's volume, in the DFT code (2 atoms): 6 s on 8 vCPUs (AMD EPYC 9755).", "LDA single points on r²SCAN's structures, in the DFT code (16 atoms): 246 s on 16 vCPUs (Intel Xeon Platinum 8488C)."]}